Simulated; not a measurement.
{"formula": "KCeAgS3", "space_group": "Cmcm", "property": "orbital make-up of the electronic states", "method": {"name": "r²SCAN+rVV10, with Löwdin's projections of the states", "program": "our DFT code", "known_error": "In our tests on 61 crystals, our DFT code and VASP agreed within 0.05 eV on a centre and 1 point on a share nine times in ten, but another choice of orbitals often changes a share by 10 to 60% of itself, and typically moves a centre by 0.1 eV, or by 0.3 for an early metal's d and 0.7 for a metal's p."}, "notes": ["Our DFT code projects the states on free atoms' orbitals, made orthogonal by Löwdin's method, and our own script averages over energy, so counts and shares are approximate.", "A shell's centre is the mean energy of the middle 80% of its filled states, over all its element's atoms, and its marks are the means around their 10% and 90% points. Its count includes its share of the bonds, so a formally empty shell has one too.", "Energies are from the valence-band top, and states are counted down to −12 eV, or −17 for K 3p, Ce 5d and S 3p. A shell may have gaps between its marks, so its centre is a mean and needn't be a level. Weight in a distant band can pull a mark far out, and the centre too.", "The shares of the highest filled and the lowest empty state are means over any states that are degenerate with them. Those within 0.3 eV can differ, since a flatter band nearby can outweigh that state.", "The rest of the states lies in shells that aren't named, such as most elements' outer s, or in no orbital, as between the atoms. Most metals' empty p shells aren't projected on, so their neighbours' counts and shares take in part of that weight.", "The d shell of Ce is wide enough to take in part of the neighbours' states, so its weight in the filled states can be too high.", "These states are calculated without spin–orbit coupling, which would split Ce 4f.", "The remaining notes are on the crystal's structure and ground state.", "r²SCAN leaves the 4f electron of trivalent Ce at the Fermi level, which can make an insulator a metal. A partly filled 4f shell has several states in r²SCAN, and a calculation can end in one that is up to 0.1 eV per atom above the lowest.", "r²SCAN+rVV10 puts Cu's and Ag's filled d levels too high, so such a compound's gap is typically 0.6 to 1.1 eV too narrow, and can close."], "caution": "The crystal's structure or ground state is in some doubt; see the notes after the results.", "values": {"filled_shells": {"K 3p": {"electrons_per_atom": 6.0, "centre_eV": -12.96, "lower_mark_eV": -13.1, "upper_mark_eV": -12.7}, "Ag 4d": {"electrons_per_atom": 9.8, "centre_eV": -3.54, "lower_mark_eV": -4.3, "upper_mark_eV": -1.1}, "Ce 5d": {"electrons_per_atom": 2.2, "centre_eV": null, "lower_mark_eV": null, "upper_mark_eV": -1.0}, "Ce 4f": {"electrons_per_atom": 1.0, "centre_eV": -0.68, "lower_mark_eV": -2.0, "upper_mark_eV": -0.2}, "S 3p": {"electrons_per_atom": 4.7, "centre_eV": -1.78, "lower_mark_eV": -4.0, "upper_mark_eV": -0.3}}, "shares_within_0.3_eV_of_the_valence_band_top_percent": {"S 3p": 64, "Ag 4d": 18, "Ce 4f": 13, "Ce 5d": 2, "the rest": 3}, "shares_within_0.3_eV_of_the_conduction_band_bottom_percent": {"Ce 4f": 97, "S 3p": 2, "Ce 5d": 1, "the rest": 1}, "shares_of_the_highest_filled_state_percent": {"S 3p": 55, "Ce 4f": 25, "Ag 4d": 19, "the rest": 1}, "shares_of_the_lowest_empty_state_percent": {"Ce 4f": 98, "the rest": 1}}, "structure": {"cell": {"a": 4.123, "b": 13.677, "c": 10.521}, "sites": [["K", "4c", 0, 0.2584, 0.25], ["Ag", "4c", 0, 0.543, 0.25], ["Ce", "4a", 0, 0, 0], ["S", "4c", 0, 0.9342, 0.25], ["S", "8f", 0, 0.3708, 0.5439]], "relaxed_in": "r²SCAN+rVV10", "starting_structure": "a guess, made by putting other elements into another crystal's structure, and relaxing or resizing it with learned potentials"}, "ground_state": {"method": "r²SCAN+rVV10", "program": "our DFT code", "energy_above_hull_meV_per_atom": 0, "magnetic_order": "none"}, "notes_on_the_results": {"notes": ["Part of Ce 5d lies far down, among the s bands, which pull its lower mark down to −11.6 eV, and can pull its centre too, which comes out at −3.32 eV, so neither is given as a value.", "The highest energy at which K 3p holds most of the states is −12.83 eV, and the next band begins 0.50 eV above that.", "The remaining notes are on the crystal's structure and ground state.", "Its Ce comes out tetravalent, with no moment, which is doubtful in a compound without N, O, F or Cl: in our tests Ce was trivalent in all 30 such compounds that had a gap and a measured structure, though most of their formulas ask for that. So the real crystal, if it exists, may have moments on Ce, and then a narrower gap or none, whatever the method's usual error."]}, "run_times": {"this_property": ["Our DFT code, r²SCAN+rVV10 single point with density of states (12 atoms, 147 k-points, 1,176-point k-mesh for the density of states): 61 s on 16 vCPUs (Intel Xeon)."]}}